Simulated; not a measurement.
{"series": "Ordered monolayers: R–NH₂ → RNH₂*; bare α-Al₂O₃(0001); 3.41 molecules per nm²", "what_changes": "the tail", "about": "These values are gathered from the members' own records, and the series may have further members that aren't given here. A pair of members is compared in the methods that have both. The methods disagree on it if two put it in opposite orders, each by more than any stated margin, and it's otherwise too close to tell if one is within that margin. Signs are counted likewise. A percentage is null where the mean size is within the margin. Agreement between methods doesn't show that they're right.", "quantities": [{"quantity": "the energy of the equation, per molecule, in eV", "methods_and_checks": ["Plane-wave PAW DFT in VASP 6.6.1, at 0 K with no vibrations. rev-vdW-DF2 relaxed the structures, and r²SCAN+rVV10, optB88-vdW and BEEF-vdW are single points on those. These calculations missed our marks against measured monolayers, as their changes of work function are off by 69 to 87%, mostly too negative, and their energies are unchecked. A second, harder search of 55 random layers found a packing over 0.1 eV lower for 3 of them, by up to 0.3 eV (16%). It moved their changes of work function, which depend strongly on the packing, by about 0.14 eV (12%) on average, and by up to 1.6 eV."], "members": [{"member": "R = butyl", "rev-vdW-DF2": -2.04, "r²SCAN+rVV10": -2.17, "optB88-vdW": -2.23, "BEEF-vdW": -1.73}, {"member": "R = phenyl", "rev-vdW-DF2": -1.83, "r²SCAN+rVV10": -1.98, "optB88-vdW": -2.02, "BEEF-vdW": -1.55}, {"member": "R = octyl", "rev-vdW-DF2": -2.31, "r²SCAN+rVV10": -2.42, "optB88-vdW": -2.63, "BEEF-vdW": -1.98}, {"member": "R = 1H,1H,2H,2H-perfluorodecyl", "rev-vdW-DF2": -2.28, "r²SCAN+rVV10": -2.66, "optB88-vdW": -2.88, "BEEF-vdW": -2.14}, {"member": "R = dodecyl", "rev-vdW-DF2": -2.64, "r²SCAN+rVV10": -2.79, "optB88-vdW": -3.11, "BEEF-vdW": -2.18}, {"member": "R = octadecyl", "rev-vdW-DF2": -3.19, "r²SCAN+rVV10": -3.31, "optB88-vdW": -3.86, "BEEF-vdW": -2.67}], "agreement": {"margin": 0.1, "all methods": {"on_each_member's_sign": {"agree": 6, "disagree": 0}, "on_each_pair's_order": {"agree": 13, "disagree": 0, "too_close_to_tell": 2}}, "r²SCAN+rVV10 against rev-vdW-DF2": {"on_each_member's_sign": {"agree": 6, "disagree": 0}, "on_each_pair's_order": {"agree": 14, "disagree": 0, "too_close_to_tell": 1}, "mean_difference": -0.173, "mean_absolute_difference_as_percent_of_the_mean_size": 7.3, "mean_absolute_difference_in_changes_between_members_as_percent_of_their_mean_size": 16.9}, "optB88-vdW against rev-vdW-DF2": {"on_each_member's_sign": {"agree": 6, "disagree": 0}, "on_each_pair's_order": {"agree": 14, "disagree": 0, "too_close_to_tell": 1}, "mean_difference": -0.407, "mean_absolute_difference_as_percent_of_the_mean_size": 17.1, "mean_absolute_difference_in_changes_between_members_as_percent_of_their_mean_size": 43.8}, "BEEF-vdW against rev-vdW-DF2": {"on_each_member's_sign": {"agree": 6, "disagree": 0}, "on_each_pair's_order": {"agree": 13, "disagree": 0, "too_close_to_tell": 2}, "mean_difference": 0.34, "mean_absolute_difference_as_percent_of_the_mean_size": 14.3, "mean_absolute_difference_in_changes_between_members_as_percent_of_their_mean_size": 28.5}}}, {"quantity": "the change of work function, in eV", "methods_and_checks": ["Plane-wave PAW DFT in VASP 6.6.1, at 0 K with no vibrations. rev-vdW-DF2 relaxed the structures, and r²SCAN+rVV10, optB88-vdW and BEEF-vdW are single points on those. These calculations missed our marks against measured monolayers, as their changes of work function are off by 69 to 87%, mostly too negative, and their energies are unchecked. A second, harder search of 55 random layers found a packing over 0.1 eV lower for 3 of them, by up to 0.3 eV (16%). It moved their changes of work function, which depend strongly on the packing, by about 0.14 eV (12%) on average, and by up to 1.6 eV."], "members": [{"member": "R = butyl", "rev-vdW-DF2": -2.27, "r²SCAN+rVV10": -2.25, "optB88-vdW": -2.28, "BEEF-vdW": -2.28}, {"member": "R = phenyl", "rev-vdW-DF2": -1.84, "r²SCAN+rVV10": -1.82, "optB88-vdW": -1.85, "BEEF-vdW": -1.85}, {"member": "R = octyl", "rev-vdW-DF2": -2.17, "r²SCAN+rVV10": -2.16, "optB88-vdW": -2.18, "BEEF-vdW": -2.18}, {"member": "R = 1H,1H,2H,2H-perfluorodecyl", "rev-vdW-DF2": -1.09, "r²SCAN+rVV10": -1.06, "optB88-vdW": -1.09, "BEEF-vdW": -1.08}, {"member": "R = dodecyl", "rev-vdW-DF2": -2.34, "r²SCAN+rVV10": -2.33, "optB88-vdW": -2.35, "BEEF-vdW": -2.35}, {"member": "R = octadecyl", "rev-vdW-DF2": -2.07, "r²SCAN+rVV10": -2.06, "optB88-vdW": -2.09, "BEEF-vdW": -2.08}], "agreement": {"margin": 0.3, "all methods": {"on_each_member's_sign": {"agree": 6, "disagree": 0}, "on_each_pair's_order": {"agree": 8, "disagree": 0, "too_close_to_tell": 7}}, "r²SCAN+rVV10 against rev-vdW-DF2": {"on_each_member's_sign": {"agree": 6, "disagree": 0}, "on_each_pair's_order": {"agree": 8, "disagree": 0, "too_close_to_tell": 7}, "mean_difference": 0.0167, "mean_absolute_difference_as_percent_of_the_mean_size": 0.8, "mean_absolute_difference_in_changes_between_members_as_percent_of_their_mean_size": 1.8}, "optB88-vdW against rev-vdW-DF2": {"on_each_member's_sign": {"agree": 6, "disagree": 0}, "on_each_pair's_order": {"agree": 8, "disagree": 0, "too_close_to_tell": 7}, "mean_difference": -0.01, "mean_absolute_difference_as_percent_of_the_mean_size": 0.5, "mean_absolute_difference_in_changes_between_members_as_percent_of_their_mean_size": 1.3}, "BEEF-vdW against rev-vdW-DF2": {"on_each_member's_sign": {"agree": 6, "disagree": 0}, "on_each_pair's_order": {"agree": 8, "disagree": 0, "too_close_to_tell": 7}, "mean_difference": -0.00667, "mean_absolute_difference_as_percent_of_the_mean_size": 0.5, "mean_absolute_difference_in_changes_between_members_as_percent_of_their_mean_size": 1.3}}}]}